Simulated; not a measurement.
{"formula": "IrAt3", "space_group": "C2/m", "property": "effective masses", "method": {"name": "r²SCAN+rVV10 without spin–orbit coupling or phonons, as the bare bands' conductivity masses, averaged over each edge's carriers at 300 K", "program": "The DFT code and BoltzTraP2 26.3.1"}, "notes": ["The layers lie in the ab plane.", "A carrier's mass is the harmonic mean over directions.", "The distance to the next band is the least at one k-point, among the states within 0.1 eV of the edge.", "Spin–orbit coupling on its heavy atoms can change the masses markedly.", "Coordinates of k are in the reciprocal axes of the conventional cell.", "The remaining notes are on the crystal's structure and ground state.", "Nearly all the compounds of At from which the hull is built are copies of like elements' compounds, so a missing competing phase is likelier than usual.", "Spin–orbit coupling, left out unless a result names it, is strong in At. In our r²SCAN tests it raised four astatides' formation energies by 0.2 eV per At atom, lowered KAtF₄'s by as much, and narrowed the astatides' gaps by up to 0.9 eV.", "The ground state's two gaps alone don't show whether spin–orbit coupling has inverted the bands.", "With spin–orbit coupling a gap in r²SCAN+rVV10 is usually too narrow, unless the bands are inverted, so it needn't be nearer the real one than the gap without."], "caution": "Some of these results are doubtful; see the notes after them.", "values": {"electron_mass_mₑ": 0.67, "electron_masses_by_direction_mₑ": {"at 15° from [101]": 0.37, "at 14° from [10−1]": 1.0, "along b": 1.2}, "electron_mass_within_layers_mₑ": 0.98, "electron_density_of_states_mass_mₑ": 1.1, "effective_density_of_conduction_states_at_300_K_per_cm3": 3.1e+19, "conduction_bottom_at": "near k = (0.18, 1, 0.35)", "distance_to_the_next_conduction_band_eV": 0.17, "hole_mass_mₑ": 1.9, "hole_masses_by_direction_mₑ": {"at 5° from the normal to the bc plane": 1.5, "at 5° from c": 2.2, "along b": 2.3}, "hole_mass_within_layers_mₑ": 1.9, "hole_density_of_states_mass_mₑ": 2.0, "effective_density_of_valence_states_at_300_K_per_cm3": 7.1e+19, "valence_top_at": "zone-boundary point k = (0, 1, 0)", "distance_to_the_next_valence_band_eV": 0.02}, "structure": {"cell": {"a": 7.024, "b": 12.168, "c": 6.975, "beta": 107.86}, "sites": [["Ir", "4g", 0, 0.1666, 0], ["At", "4i", 0.2198, 0, 0.2363], ["At", "8j", 0.2464, 0.3242, 0.2335]], "relaxed_in": "r²SCAN+rVV10", "starting_structure": "a guess, made by putting other elements into another crystal's structure, with its cell estimated from like compounds, by learned potentials and a fit to DFT's volumes"}, "ground_state": {"method": "r²SCAN+rVV10", "program": "dft", "energy_above_hull_meV_per_atom": 0, "magnetic_order": "none"}, "notes_on_the_results": {"notes": ["With spin–orbit coupling the valence top is at Γ, so the holes' masses may differ from these.", "The remaining notes are on the crystal's structure and ground state.", "At its size, the gap in r²SCAN+rVV10 is typically 20 to 40% too narrow, by our tests, and can be under half the real one."], "on_the_method": {"known_error": "Spin–orbit coupling takes much of this crystal's gap, so these masses can be far off, which our tests don't cover."}}, "run_times": {"this_property": ["r²SCAN+rVV10 single point with band energies, 6 runs (8 atoms, 36 k-points): from 7 s (bands at 64 k-points) to 55 s (bands at 286 k-points) on 16 vCPUs, summing to 3.1 min.", "r²SCAN+rVV10 single point with band energies (8 atoms, 36 k-points, bands at 1 k-point): 19 s on 4 vCPUs (Intel Xeon).", "BoltzTraP2, band interpolation and Boltzmann transport (8 atoms, 6 bands, 705 irreducible k-points): 26 s on 4 vCPUs (Intel Xeon).", "Together these used 52 vCPU-minutes."]}}